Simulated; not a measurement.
{"property": "segregation of a dopant, solute or vacancy to a planar fault", "host": "SiC", "host_structure": "zinc-blende", "fault": "extrinsic stacking fault on (1 1 1)", "guest": "As on a site of C, at a charge of +1", "series": ["Guests on sites of C at the extrinsic stacking fault on (1 1 1) in zinc-blende SiC"], "definition": "A segregation energy is that of the cell with the guest at a site, less that with it at the reference, 11.6 Å from the fault's middle. A negative one means that the fault binds the guest. The cell has a uniform background of opposite charge, and no free carriers. The record is for this charge alone, which needn't be the stable one. The fault is polar: in r²SCAN an electron's potential energy steps by +0.253 eV across it, as the height rises towards the cation face. So a positive guest lies 0.253 eV higher anywhere below the fault, until free carriers screen the step. Its energies are shifted to count from the crystal on the other side, with the repeated cell's own field taken out. Every method takes r²SCAN's step, so they agree more than they otherwise would.", "method": "r²SCAN, with plane waves and PAW, in a fixed periodic cell of 240 sites, in which the faults lie 25 Å apart and the guest 10.7 Å from its images. The learned potential PET-MAD, which knows no charge, relaxed 24 starts, with the guest or its neighbours pushed off each site. r²SCAN relaxed every atom, from each ideal site, shaken and without symmetry. The plane waves faded out smoothly about a cutoff of 390 eV, with Gaussian smearing of 0.01 eV, and energies are taken to zero width. The k-mesh was 2×2×1, shifted off Γ. The DFT code's search for lower electronic states ran on each final structure, and included magnetic ones. HSE06 and PBEsol repeated the main sites as single points on r²SCAN's structures, at 390 and 390 eV. The structures were scaled by 1.000 for PBEsol, which brings the pure host to that functional's own volume. There is no spin–orbit coupling, and no vibration or temperature. Neighbours are listed out to 2.30 Å, or to 1.22 times the nearest one's distance if that is more.", "known_errors": "No segregation energy has been checked against a measurement. Wider or longer cells moved ten guests' energies by 0.003 eV (3%) on average, and at most by 0.019. A search with about three times the starts, and harder shakes, changed one of 32 cases drawn at random by over 0.01 eV: an interstitial H, by 0.08. None of those guests had a lone pair.", "segregation_energy_on_the_site_nearest_the_fault's_middle_eV": {"r2SCAN": 0.077, "HSE06": 0.076, "PBEsol": 0.072}, "agreement": "The methods agree on the sign. They span 0.005, or 7% of their mean size.", "lowest_site_near_the_fault": {"height_ang": 3.47, "segregation_energy_eV": {"r2SCAN": 0.015, "HSE06": 0.021, "PBEsol": 0.015}}, "sites": [{"height_ang": 0.94, "segregation_energy_eV": {"r2SCAN": 0.077, "HSE06": 0.076, "PBEsol": 0.072}, "r2SCAN": {"without_the_guest": {"stacking": "cubic", "neighbours_ang": "4 Si at 1.888", "bader_charge_e": -2.89}, "neighbours_ang": "3 Si at 2.196, 1 Si at 2.201", "move_off_the_site_ang": 0.04, "bader_charge_e": -2.03, "gap_on_a_mesh_that_misses_the_band_edges_eV": 2.3}}, {"height_ang": -1.57, "segregation_energy_eV": {"r2SCAN": 0.142, "HSE06": 0.152, "PBEsol": 0.141}, "r2SCAN": {"without_the_guest": {"stacking": "hexagonal", "neighbours_ang": "3 Si at 1.885, 1 Si at 1.893", "bader_charge_e": -2.89}, "neighbours_ang": "3 Si at 2.192, 1 Si at 2.206", "move_off_the_site_ang": 0.0, "bader_charge_e": -2.02, "gap_on_a_mesh_that_misses_the_band_edges_eV": 2.21}}, {"height_ang": 3.47, "segregation_energy_eV": {"r2SCAN": 0.015, "HSE06": 0.021, "PBEsol": 0.015}, "r2SCAN": {"without_the_guest": {"stacking": "hexagonal", "neighbours_ang": "3 Si at 1.885, 1 Si at 1.893", "bader_charge_e": -2.89}, "neighbours_ang": "3 Si at 2.192, 1 Si at 2.207", "move_off_the_site_ang": 0.0, "bader_charge_e": -2.02, "gap_on_a_mesh_that_misses_the_band_edges_eV": 2.26}}, {"height_ang": -4.1, "segregation_energy_eV": {"r2SCAN": 0.249}, "r2SCAN": {"without_the_guest": {"stacking": "cubic", "neighbours_ang": "4 Si at 1.888", "bader_charge_e": -2.89}, "neighbours_ang": "4 Si at 2.195", "move_off_the_site_ang": 0.02, "bader_charge_e": -2.03, "gap_on_a_mesh_that_misses_the_band_edges_eV": 2.03}}, {"height_ang": 11.01, "segregation_energy_eV": {"r2SCAN": -0.001}, "r2SCAN": {"without_the_guest": {"stacking": "cubic", "neighbours_ang": "4 Si at 1.886", "bader_charge_e": -2.89}, "neighbours_ang": "3 Si at 2.192, 1 Si at 2.198", "move_off_the_site_ang": 0.01, "bader_charge_e": -2.02, "gap_on_a_mesh_that_misses_the_band_edges_eV": 1.9}}, {"height_ang": -11.64, "role": "the reference", "stands_at_eV": 0.253, "r2SCAN": {"without_the_guest": {"stacking": "cubic", "neighbours_ang": "4 Si at 1.886", "bader_charge_e": -2.89}, "neighbours_ang": "3 Si at 2.192, 1 Si at 2.198", "move_off_the_site_ang": 0.01, "bader_charge_e": -2.02, "gap_on_a_mesh_that_misses_the_band_edges_eV": 1.85}}], "clean_fault_r2SCAN": {"energy_mJ_per_m2": -1.5, "expansion_along_the_normal_ang": 0.015, "volume_for_each_site_ang3": 10.34}, "perfect_crystal_r2SCAN": {"space_group": "F-43m (216)", "unstrained_cell_to_which_the_indices_refer": {"a_ang": 4.356, "b_ang": 4.356, "c_ang": 4.356, "alpha": 90.0, "beta": 90.0, "gamma": 90.0}, "bulk_modulus_at_fixed_shape_and_sites_GPa": 227, "unstrained_gap_eV": 1.72}, "structures_r2SCAN": {"about": "The atoms are those nearest the guest, in Å from it, with z along the fault's normal.", "cell_ang": [[9.241, -5.336, 0.0], [0.0, 10.671, 0.0], [0.0, 0.0, 25.167]], "at_a_height_of_0.94_ang": ["As 0.000 0.000 0.000", "Si 1.781 1.028 0.770", "Si 0.000 -2.057 0.770", "Si -1.781 1.029 0.770", "Si 0.000 0.000 -2.201", "C -1.576 -0.910 -2.541", "C 1.576 -0.910 -2.541", "C 0.000 1.820 -2.541", "C 1.573 2.720 0.035", "C 3.142 0.002 0.035", "C -1.569 -2.722 0.035", "C 1.569 -2.722 0.035", "C -3.142 0.002 0.035", "C -1.573 2.720 0.035", "C 1.574 0.909 2.615", "C 0.000 -1.818 2.615", "C -1.574 0.909 2.615", "Si 0.000 0.000 3.190"], "at_the_reference": ["As 0.000 0.000 0.000", "Si -1.786 -1.031 0.742", "Si 1.786 -1.031 0.742", "Si 0.000 2.062 0.742", "Si 0.000 0.000 -2.198", "C 1.568 2.723 0.007", "C 3.142 -0.003 0.007", "C 1.573 -2.720 0.007", "C -3.142 -0.003 0.007", "C -1.569 2.723 0.007", "C -1.574 -2.720 0.007", "C 1.573 0.908 -2.571", "C 0.000 -1.817 -2.571", "C -1.574 0.908 -2.571", "C -1.574 -0.909 2.583", "C 1.574 -0.909 2.583", "C 0.000 1.818 2.583"]}, "run_times": ["r²SCAN relaxation of the perfect crystal, in the DFT code (2 atoms): 8 s on 8 vCPUs (AMD EPYC).", "r²SCAN relaxation of a fault, with single points of it and of the perfect crystal, in the DFT code, 2 runs (20 to 38 atoms): 52 to 78 s each on 16 vCPUs (AMD EPYC, Intel Xeon 6975P-C).", "a search of a guest's sites and forms on the learned potential PET-MAD (240 atoms): 114 s on 16 vCPUs (Intel Xeon).", "r²SCAN runs of the wide cell without a guest, in the DFT code, 2 runs (240 atoms): 9 to 117 s each on 16 vCPUs (AMD EPYC, AMD EPYC 9755).", "r²SCAN relaxation and single point of a guest at one site, in the DFT code, 6 runs (240 atoms): 139 to 564 s each on 16 vCPUs (AMD EPYC, Intel Xeon).", "HSE06 single points on r²SCAN's structures, in the DFT code (240 atoms): 2,297 s on 32 vCPUs (Intel Xeon).", "PBEsol search for the perfect crystal's volume, in the DFT code (2 atoms): 3 s on 8 vCPUs (AMD EPYC).", "PBEsol single points on r²SCAN's structures, in the DFT code, 4 runs (240 atoms): 77 to 102 s each on 16 vCPUs (Intel Xeon 6975P-C)."]}